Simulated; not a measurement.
{"formula": "Ag3S2Br2", "space_group": "C2/m", "property": "plasma frequency and Fermi velocity", "method": {"name": "r²SCAN", "program": "The DFT code and BoltzTraP2 26.3.1", "known_error": "In our tests on 28 metals, its plasma frequencies missed the measured ones by 13% in the median and were mostly too high, most of all in the magnets Fe and FeSn, at 1.7 and 2.6 times the measured."}, "notes": ["BoltzTraP2 interpolated the bands from 384 irreducible k-points. The sums over the Fermi surface are at 300 K, without spin–orbit coupling. The plasma frequency is Drude's, unscreened. All electrons are taken to have one mean free path λ, which isn't calculated. Correlations that make electrons heavier are left out."], "structure": {"cell": {"a": 14.048, "b": 3.923, "c": 6.109, "beta": 108.4}, "sites": [["Ag", "2a", 0, 0, 0], ["Ag", "4i", 0.3232, 0, 0.3196], ["S", "4i", 0.0573, 0, 0.6507], ["Br", "4i", 0.3293, 0, 0.8031]], "relaxed_in": "r²SCAN", "starting_structure": "a guess, made by putting other elements into another crystal's structure, and relaxing or resizing it with learned potentials"}, "values": {"plasma_frequency_eV": 2.12, "rms_fermi_velocity_1e5_m_per_s": 3.53, "resistivity_times_mean_free_path_1e-16_ohm_m2": 41.1, "lowest_plasma_frequency_eV": 1.4, "highest_plasma_frequency_eV": 2.76, "resistivity_times_mean_free_path_along_best_axis_1e-16_ohm_m2": 26.1, "resistivity_times_mean_free_path_along_worst_axis_1e-16_ohm_m2": 79.9}, "ground_state": {"method": "r²SCAN", "program": "dft", "energy_above_hull_meV_per_atom": 1, "magnetic_order": "none"}, "notes_on_the_results": {"notes": ["The plasma frequency is 2.76 eV along b, 1.96 normal to the bc plane and 1.40 along c, with a root mean square of 2.12. On their own k-mesh, these sums have 0.31 states per eV and atom at the Fermi level.", "The resistivity times λ is 26.1 × 10⁻¹⁶ Ω m² along b, 45.2 normal to the bc plane and 79.9 along c, with a harmonic mean of 41.1."]}, "run_times": {"this_property": ["r²SCAN single point with band energies, 3 runs (7 atoms, 336 k-points): from 10 s (bands at 320 k-points) to 16 s (bands at 128 k-points) on 16 vCPUs (Intel Xeon), summing to 38 s.", "BoltzTraP2, band interpolation and Boltzmann transport, 2 runs (7 atoms, 2 bands): 2 s (128 irreducible k-points) and 2 s (384 irreducible k-points) on 4 vCPUs (AMD EPYC).", "Together these used 10 vCPU-minutes."]}}